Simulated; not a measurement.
{"material": "C2/m As₂Te₃(201) on F-43m InAs(110)", "family": "junctions of semiconductors and insulators", "design": {"substrate": "InAs", "film": "As2Te3", "fit": 1}, "method": "One abrupt interface between two stoichiometric slabs in vacuum, at 0 K, with the film strained to the substrate. Indices are on the axes of each space group's standard setting. Each crystal was relaxed beforehand in r²SCAN+rVV10 in VASP. The learned potential PET-MAD ranked its faces and endings, and with D3 chose the arrangement, and but for magnetic metals and some other magnets set the film's thinning and inner displacements and each slab's far face, which DFT holds as they are. r²SCAN+rVV10 in our DFT code (PAW, 480 eV, dipole correction) relaxed up to 6 Å on each side of the interface, and the same atoms of each slab alone, for up to three pairs of endings. The values are those of the pair with the highest work of separation less the cost of its two cuts, which is the potential's less what the bare slabs gain in DFT. Band edges are those of the unstrained bulk crystals in HSE06, plus any spin–orbit shift from r²SCAN in VASP, lined up by the atoms' potentials in each slab's middle, and followed to the interface along any field there.", "check_against_measurements": {"summary": "The valence offsets were compared with published measurements on 103 pairs, whatever face was measured, and the conduction offsets on 40, many of them derived from measured gaps. They were 0.91 and 0.93 eV off (root mean square). Half of the valence offsets were within 0.38 eV, but 19 missed by over 1 eV, and the worst by 3.9 eV. Sorted afterwards, those with a face that is said to be made neutral by a partly filled plane, or with a warning of a field, did no better than predicting no change, and those with a gap of over 6 eV were about 1.2 eV off. The work and the dipole are unchecked. About a fifth of the library was added after this comparison: most of its magnets, ordered alloys and semimetals, every crystal of over 24 atoms, and those with Pr, Nd or a noble gas.", "properties": {"valence offset": {"bar": "missed, with a mean error in a change of 0.92 eV, against a bar of 0.35 and 1.76 for predicting no change", "least_change_taken_as_resolved": "0.95 eV"}, "conduction offset": {"bar": "missed, with a mean error in a change of 0.70 eV, against a bar of 0.35 and 1.42 for predicting no change", "least_change_taken_as_resolved": "0.95 eV"}}}, "known_limit": "Our DFT code often warns that a k-mesh, which is shifted off Γ, lacks the crystal's symmetry. For 107 bulk crystals with that warning, the HSE06 gaps were within 0.1 eV of VASP's. Its effect on the slabs is untested.", "warnings": ["Spin–orbit coupling may close or invert As₂Te₃'s gap, which these edges don't allow for, so they may be out by a few tenths of an eV.", "Nothing tests how far the two crystals would react in time, or whether this interface could be grown. Other faces, endings or oxygen contents can give very different values."], "caution": "Some of these results are doubtful; see the notes after them.", "substrate": {"formula": "InAs", "space_group": "F-43m", "lattice_lengths_A": [6.088, 6.088, 6.088], "face": "(110)", "cells_in_the_ending": 1, "outer_planes_before_relaxing": "InAs, InAs at 2.2 Å", "on_the_relaxed_bare_face": "each element's outermost atom lies at a depth of 0.0 Å for As and 0.7 Å for In", "hse06_gap_eV": 0.29, "r2scan_rvv10_gap_without_spin_orbit_coupling_eV": 0.12, "spin_orbit_coupling_included": true, "bare_ionisation_energy_eV": 5.13, "bare_electron_affinity_eV": 4.84}, "film": {"formula": "As2Te3", "space_group": "C2/m", "lattice_lengths_A": [14.653, 4.022, 10.022], "face": "(201)", "cells_in_the_ending": 1, "outer_planes_before_relaxing": "Te, Te at 0.6 Å, AsTe at 1.3 Å, As at 1.9 Å", "on_the_relaxed_bare_face": "each element's outermost atom lies at a depth of 0.0 Å for Te and 1.4 Å for As", "note": "The lattice lengths are the unstrained crystal's, and the bare levels the strained film's.", "hse06_gap_eV": 0.67, "r2scan_rvv10_gap_without_spin_orbit_coupling_eV": 0.57, "spin_orbit_coupling_included": true, "bare_ionisation_energy_eV": 5.0, "bare_electron_affinity_eV": 4.34}, "fit": "3 cells of As₂Te₃(201) on 6 of InAs(110), with [010] along [001], in 157.2 Å² and 252 atoms; the film is strained by +0.9% and +0.2% in the plane and −0.2% along its normal", "values": {"valence_offset_eV": -0.2, "conduction_offset_eV": 0.18, "work_of_separation_J_per_m2": 0.29, "shortest_distance_across_A": 3.02, "interface_dipole_eV": -0.32, "alignment": "straddling (type I), with the lower conduction edge in InAs and the higher valence edge in InAs"}, "standard_errors": {}, "definitions": {"valence_offset_eV": "The film's valence edge less the substrate's.", "conduction_offset_eV": "The film's conduction edge less the substrate's.", "work_of_separation_J_per_m2": "The energy to part the interface into two relaxed slabs, with the film still strained.", "shortest_distance_across_A": "The shortest distance between an atom of the substrate and one of the film.", "interface_dipole_eV": "How far joining raises the film's levels against the substrate's, from where a common vacuum level puts them."}, "search": ["the learned potential PET-MAD, with D3's dispersion, relaxed 32 placings, and has a work of separation of 0.29 J/m² for this one", "InAs ends, before relaxing and in one cell of its face, in InAs, InAs at 2.2 Å", "As₂Te₃ ends, before relaxing and in one cell of its face, in Te, Te at 0.6 Å, AsTe at 1.3 Å, As at 1.9 Å"], "other_endings": [], "bonding": "shortest distance across 3.02 Å (Te–In, the film's atom first); contacts within 1.17 times their covalent radii and 0.7 Å of both atoms' shortest: Te–In 1.3 per nm² at 3.02–3.03 Å", "structure": {"cell_A": [[0.0, 12.175, 0.0], [-12.914, -6.088, 0.0], [0.0, 0.0, 60.48]], "symbols": "In As In As In As In As In As In As In As In As In As In As In As In As In As In As In As In As In As In As In As In As In As In As In As In As In As In As In As In As In As In As In As In As In As In As In As In As In As In As In As In As In As In As In As In As In As In As In As In As In As In As In As In As In As In As In As In As In As In As In As In As In As In As In As In As In As In As Te Te As Te As As Te As Te Te Te Te As Te As As Te As Te Te Te Te As Te As As Te As Te Te Te Te As Te As As Te As Te Te Te Te As Te As As Te As Te Te Te Te As Te As As Te As Te Te Te Te As Te As As Te As Te Te Te Te As Te As As Te As Te Te Te Te As Te As As Te As Te Te Te Te As Te As As Te As Te Te Te Te As Te As As Te As Te Te Te Te As Te As As Te As Te Te", "substrate_atoms": 132, "positions_from_the_learned_potential_A": [[-8.61, 0.43, 8.27], [-6.45, 1.72, 7.54], [-6.45, 3.03, 9.85], [-8.6, 4.55, 9.97], [-8.61, 0.02, 12.12], [-6.45, 1.55, 12.06], [-6.46, 3.04, 14.24], [-8.61, 4.57, 14.24], [-4.3, 6.09, 16.39], [-6.46, 1.52, 16.39], [-6.46, 3.04, 18.54], [-4.3, 4.57, 18.54], [-8.61, 0.0, 20.7], [-6.46, 1.52, 20.7], [-6.46, 3.04, 22.85], [-8.61, 4.57, 22.85], [-8.62, -0.01, 24.99], [-6.48, 1.54, 25.02], [-6.46, 3.02, 27.23], [-8.6, 4.55, 27.09], [-8.63, 0.43, 28.84], [-6.48, 1.72, 29.56], [-8.61, 6.52, 8.27], [-6.45, 7.81, 7.54], [-6.45, 9.12, 9.85], [-8.6, -1.53, 9.97], [-8.61, 6.11, 12.12], [-6.45, 7.64, 12.06], [-6.46, 9.13, 14.24], [-8.61, -1.52, 14.24], [-4.3, -0.0, 16.39], [-6.46, 7.61, 16.39], [-6.46, -3.04, 18.54], [-4.3, -1.52, 18.54], [-8.61, 6.09, 20.7], [-6.46, 7.61, 20.7], [-6.46, 9.13, 22.85], [-8.61, -1.52, 22.85], [-8.61, 6.12, 24.96], [-6.46, 7.64, 25.03], [-6.48, 9.09, 27.26], [-8.64, -1.56, 27.16], [-8.6, 6.46, 28.84], [-6.46, 7.77, 29.59], [-4.3, 0.43, 8.27], [-2.15, 1.72, 7.54], [-2.14, 3.03, 9.85], [-4.3, 4.55, 9.97], [-4.3, 0.02, 12.12], [-2.15, 1.55, 12.06], [-2.15, 3.04, 14.24], [-4.3, 4.57, 14.24], [-0.0, 6.09, 16.39], [-2.15, 1.52, 16.39], [-2.15, 3.04, 18.54], [-0.0, 4.57, 18.54], [-4.3, 0.0, 20.7], [-2.15, 1.52, 20.7], [-2.15, 3.04, 22.85], [-4.3, 4.57, 22.85], [-4.32, 0.04, 24.96], [-2.14, 1.53, 24.99], [-2.12, 3.05, 27.16], [-4.31, 4.53, 27.12], [-4.38, 0.38, 28.84], [-2.18, 1.65, 29.36], [-4.3, 6.52, 8.27], [-2.15, 7.81, 7.54], [-2.14, 9.12, 9.85], [-4.3, -1.53, 9.97], [-4.3, 6.11, 12.12], [-2.15, 7.64, 12.06], [-2.15, 9.13, 14.24], [-4.3, -1.52, 14.24], [-0.0, -0.0, 16.39], [-2.15, 7.61, 16.39], [-2.15, 9.13, 18.54], [-0.0, 10.65, 18.54], [-4.3, 6.09, 20.7], [-2.15, 7.61, 20.7], [-2.15, 9.13, 22.85], [-4.3, -1.52, 22.85], [-4.33, 6.1, 24.97], [-2.15, 7.6, 24.97], [-2.17, 9.17, 27.08], [-4.36, -1.54, 27.09], [-4.31, 6.46, 28.86], [-2.2, 7.89, 29.35], [-12.91, -5.65, 8.27], [-10.76, -4.37, 7.54], [-10.75, -3.05, 9.85], [-12.91, -1.53, 9.97], [-12.91, -6.07, 12.12], [-10.76, -4.53, 12.06], [-10.76, -3.04, 14.24], [0.0, 4.57, 14.24], [-8.61, -0.0, 16.39], [-10.76, -4.57, 16.39], [-10.76, -3.04, 18.54], [-8.61, -1.52, 18.54], [0.0, 0.0, 20.7], [-10.76, -4.57, 20.7], [-10.76, -3.04, 22.85], [0.0, 4.57, 22.85], [-12.89, -6.07, 24.97], [-10.76, -4.52, 25.04], [-10.79, -3.11, 27.31], [-12.89, -1.51, 27.17], [-12.9, -5.9, 29.06], [-10.74, -4.46, 29.61], [-12.91, 0.43, 8.27], [-10.76, 1.72, 7.54], [-10.75, 3.03, 9.85], [-12.91, 4.55, 9.97], [-12.91, 0.02, 12.12], [-10.76, 1.55, 12.06], [-10.76, 3.04, 14.24], [0.0, 10.65, 14.24], [-8.61, 6.09, 16.39], [-10.76, 1.52, 16.39], [-10.76, 3.04, 18.54], [-8.61, 4.57, 18.54], [0.0, 6.09, 20.7], [-10.76, 1.52, 20.7], [-10.76, 3.04, 22.85], [0.0, 10.65, 22.85], [-12.89, -0.0, 24.99], [-10.75, 1.54, 25.02], [-10.76, 3.04, 27.2], [-0.0, 10.64, 27.1], [-12.9, 0.46, 28.89], [-10.73, 1.8, 29.54], [-4.68, 0.56, 52.94], [-1.3, 10.72, 52.4], [-6.94, 4.62, 51.64], [-10.56, 6.66, 51.71], [-3.7, -1.46, 51.11], [-0.56, 0.57, 50.54], [-6.54, 6.65, 49.91], [-10.18, 4.63, 49.94], [-2.93, 0.56, 49.23], [-12.48, 4.64, 48.66], [-9.27, 6.66, 47.34], [-5.88, 4.61, 46.7], [-11.6, 6.67, 46.1], [-2.31, 10.67, 45.95], [-8.32, 4.61, 45.44], [-5.16, -1.45, 44.86], [-11.16, 4.67, 44.32], [-1.89, 0.56, 44.17], [-7.6, 6.66, 43.59], [-4.23, 0.55, 42.95], [-0.99, 10.72, 41.68], [-10.52, 6.64, 41.04], [-3.32, -1.45, 40.43], [-6.95, 4.58, 40.29], [-0.04, 0.55, 39.77], [-9.79, 4.64, 39.19], [-2.89, 0.61, 38.66], [-6.53, 6.65, 38.5], [-12.24, 4.63, 37.93], [-8.87, 6.64, 37.28], [-5.65, 4.58, 35.93], [-2.26, 10.73, 35.35], [-7.98, 4.59, 34.7], [-11.57, 6.62, 34.65], [-4.71, -1.49, 34.06], [-1.49, 0.58, 33.43], [-7.54, 6.57, 32.91], [-11.14, 4.64, 32.86], [-3.97, 0.46, 32.24], [-0.49, 10.69, 31.54], [-4.68, 8.68, 52.94], [-1.3, 6.67, 52.4], [-6.94, 0.56, 51.64], [-10.56, 2.6, 51.71], [-3.7, 6.65, 51.11], [-0.56, 8.69, 50.54], [-6.54, 2.59, 49.91], [-10.18, 0.57, 49.94], [-2.93, 8.68, 49.23], [-12.48, 0.58, 48.66], [-9.27, 2.6, 47.34], [-5.88, 0.55, 46.7], [-11.6, 2.61, 46.1], [-2.31, 6.61, 45.95], [-8.32, 0.55, 45.44], [-5.16, 6.66, 44.86], [-11.16, 0.61, 44.32], [-1.89, 8.68, 44.17], [-7.6, 2.6, 43.59], [-4.23, 8.67, 42.95], [-0.99, 6.66, 41.68], [-10.52, 2.58, 41.04], [-3.32, 6.67, 40.43], [-6.95, 0.52, 40.29], [-0.04, 8.67, 39.77], [-9.79, 0.58, 39.19], [-2.89, 8.73, 38.66], [-6.53, 2.59, 38.5], [-12.24, 0.57, 37.93], [-8.87, 2.58, 37.28], [-5.7, 0.59, 35.95], [-2.32, 6.72, 35.4], [-7.99, 0.56, 34.64], [-11.56, 2.65, 34.66], [-4.72, 6.63, 34.04], [-1.6, 8.65, 33.61], [-7.58, 2.61, 32.89], [-11.07, 0.48, 33.11], [-3.98, 8.71, 32.25], [-0.45, 6.52, 31.87], [-4.68, 4.62, 52.94], [-1.3, 2.61, 52.4], [-6.94, 8.68, 51.64], [-10.56, -1.46, 51.71], [-3.7, 2.59, 51.11], [-0.56, 4.63, 50.54], [-6.54, -1.47, 49.91], [-10.18, -3.49, 49.94], [-2.93, 4.62, 49.23], [-12.48, -3.48, 48.66], [-9.27, -1.46, 47.34], [-5.88, 8.67, 46.7], [-11.6, -1.45, 46.1], [-2.31, 2.55, 45.95], [-8.32, -3.5, 45.44], [-5.16, 2.61, 44.86], [-11.16, -3.44, 44.32], [-1.89, 4.62, 44.17], [-7.6, -1.46, 43.59], [-4.23, 4.61, 42.95], [-0.99, 2.6, 41.68], [-10.52, -1.48, 41.04], [-3.32, 2.61, 40.43], [-6.95, 8.64, 40.29], [-0.04, 4.61, 39.77], [-9.79, -3.48, 39.19], [-2.89, 4.67, 38.66], [-6.53, -1.47, 38.5], [-12.24, -3.49, 37.93], [-8.87, -1.48, 37.28], [-5.71, 8.62, 35.98], [-2.32, 2.48, 35.39], [-7.96, -3.5, 34.64], [-11.59, -1.49, 34.89], [-4.72, 2.57, 34.09], [-1.51, 4.54, 33.53], [-7.52, -1.45, 32.86], [-11.07, -3.42, 33.08], [-3.88, 4.62, 32.18], [-0.43, 2.71, 31.73]], "relaxed_positions_A": [[-8.61, 0.43, 8.27], [-6.45, 1.72, 7.54], [-6.45, 3.03, 9.85], [-8.6, 4.55, 9.97], [-8.61, 0.02, 12.12], [-6.45, 1.55, 12.06], [-6.46, 3.04, 14.24], [-8.61, 4.57, 14.24], [-4.3, 6.09, 16.39], [-6.46, 1.52, 16.39], [-6.46, 3.04, 18.54], [-4.3, 4.57, 18.54], [-8.61, 0.0, 20.7], [-6.46, 1.52, 20.7], [-6.46, 3.04, 22.85], [-8.61, 4.57, 22.85], [-8.62, -0.01, 24.99], [-6.48, 1.55, 25.02], [-6.46, 3.02, 27.23], [-8.59, 4.56, 27.1], [-8.63, 0.44, 28.84], [-6.48, 1.74, 29.56], [-8.61, 6.52, 8.27], [-6.45, 7.81, 7.54], [-6.45, 9.12, 9.85], [-8.6, -1.53, 9.97], [-8.61, 6.11, 12.12], [-6.45, 7.64, 12.06], [-6.46, 9.13, 14.24], [-8.61, -1.52, 14.24], [-4.3, 0.0, 16.39], [-6.46, 7.61, 16.39], [-6.46, -3.04, 18.54], [-4.3, -1.52, 18.54], [-8.61, 6.09, 20.7], [-6.46, 7.61, 20.7], [-6.46, 9.13, 22.85], [-8.61, -1.52, 22.85], [-8.61, 6.12, 24.96], [-6.46, 7.65, 25.03], [-6.47, 9.09, 27.27], [-8.63, -1.55, 27.16], [-8.58, 6.47, 28.86], [-6.45, 7.78, 29.59], [-4.3, 0.43, 8.27], [-2.15, 1.72, 7.54], [-2.14, 3.03, 9.85], [-4.3, 4.55, 9.97], [-4.3, 0.02, 12.12], [-2.15, 1.55, 12.06], [-2.15, 3.04, 14.24], [-4.3, 4.57, 14.24], [0.0, 6.09, 16.39], [-2.15, 1.52, 16.39], [-2.15, 3.04, 18.54], [0.0, 4.57, 18.54], [-4.3, 0.0, 20.7], [-2.15, 1.52, 20.7], [-2.15, 3.04, 22.85], [-4.3, 4.57, 22.85], [-4.33, 0.04, 24.96], [-2.15, 1.53, 24.99], [-2.13, 3.06, 27.16], [-4.31, 4.54, 27.12], [-4.38, 0.39, 28.84], [-2.18, 1.66, 29.36], [-4.3, 6.52, 8.27], [-2.15, 7.81, 7.54], [-2.14, 9.12, 9.85], [-4.3, -1.53, 9.97], [-4.3, 6.11, 12.12], [-2.15, 7.64, 12.06], [-2.15, 9.13, 14.24], [-4.3, -1.52, 14.24], [0.0, 0.0, 16.39], [-2.15, 7.61, 16.39], [-2.15, 9.13, 18.54], [0.0, 10.65, 18.54], [-4.3, 6.09, 20.7], [-2.15, 7.61, 20.7], [-2.15, 9.13, 22.85], [-4.3, -1.52, 22.85], [-4.33, 6.1, 24.98], [-2.15, 7.59, 24.97], [-2.17, 9.16, 27.09], [-4.35, -1.53, 27.09], [-4.3, 6.46, 28.88], [-2.19, 7.88, 29.36], [-12.91, -5.65, 8.27], [-10.76, -4.37, 7.54], [-10.75, -3.05, 9.85], [-12.91, -1.53, 9.97], [-12.91, -6.07, 12.12], [-10.76, -4.53, 12.06], [-10.76, -3.04, 14.24], [0.0, 4.57, 14.24], [-8.61, 0.0, 16.39], [-10.76, -4.57, 16.39], [-10.76, -3.04, 18.54], [-8.61, -1.52, 18.54], [0.0, 0.0, 20.7], [-10.76, -4.57, 20.7], [-10.76, -3.04, 22.85], [0.0, 4.57, 22.85], [-12.89, -6.06, 24.97], [-10.76, -4.52, 25.04], [-10.77, -3.11, 27.32], [-12.88, -1.52, 27.16], [-12.9, -5.89, 29.07], [-10.74, -4.46, 29.61], [-12.91, 0.43, 8.27], [-10.76, 1.72, 7.54], [-10.75, 3.03, 9.85], [-12.91, 4.55, 9.97], [-12.91, 0.02, 12.12], [-10.76, 1.55, 12.06], [-10.76, 3.04, 14.24], [0.0, 10.65, 14.24], [-8.61, 6.09, 16.39], [-10.76, 1.52, 16.39], [-10.76, 3.04, 18.54], [-8.61, 4.57, 18.54], [0.0, 6.09, 20.7], [-10.76, 1.52, 20.7], [-10.76, 3.04, 22.85], [0.0, 10.65, 22.85], [-12.89, 0.0, 24.99], [-10.75, 1.55, 25.02], [-10.75, 3.05, 27.22], [0.01, 10.65, 27.1], [-12.88, 0.46, 28.86], [-10.73, 1.8, 29.55], [-4.67, 0.56, 52.92], [-1.29, 10.72, 52.38], [-6.93, 4.62, 51.62], [-10.55, 6.66, 51.69], [-3.68, -1.46, 51.09], [-0.54, 0.57, 50.52], [-6.52, 6.65, 49.89], [-10.16, 4.63, 49.92], [-2.92, 0.56, 49.21], [-12.46, 4.64, 48.64], [-9.25, 6.66, 47.32], [-5.86, 4.61, 46.69], [-11.58, 6.67, 46.08], [-2.29, 10.67, 45.94], [-8.3, 4.61, 45.42], [-5.14, -1.45, 44.84], [-11.15, 4.67, 44.31], [-1.88, 0.56, 44.15], [-7.59, 6.66, 43.57], [-4.21, 0.55, 42.93], [-0.98, 10.72, 41.66], [-10.5, 6.64, 41.02], [-3.3, -1.45, 40.41], [-6.93, 4.58, 40.27], [-0.03, 0.55, 39.75], [-9.78, 4.63, 39.17], [-2.87, 0.61, 38.64], [-6.52, 6.65, 38.48], [-12.23, 4.63, 37.91], [-8.85, 6.64, 37.27], [-5.61, 4.58, 35.97], [-2.27, 10.72, 35.37], [-7.97, 4.6, 34.76], [-11.65, 6.6, 34.68], [-4.73, -1.49, 34.08], [-1.52, 0.55, 33.42], [-7.5, 6.59, 32.94], [-11.15, 4.62, 32.88], [-3.98, 0.48, 32.25], [-0.48, 10.67, 31.53], [-4.67, 8.68, 52.92], [-1.29, 6.66, 52.38], [-6.93, 0.56, 51.62], [-10.55, 2.6, 51.69], [-3.68, 6.65, 51.09], [-0.54, 8.69, 50.52], [-6.52, 2.59, 49.89], [-10.16, 0.57, 49.92], [-2.92, 8.68, 49.21], [-12.46, 0.58, 48.64], [-9.25, 2.6, 47.32], [-5.86, 0.55, 46.69], [-11.58, 2.61, 46.08], [-2.29, 6.61, 45.94], [-8.3, 0.55, 45.42], [-5.14, 6.66, 44.84], [-11.15, 0.61, 44.31], [-1.88, 8.68, 44.15], [-7.59, 2.6, 43.57], [-4.21, 8.66, 42.93], [-0.98, 6.66, 41.66], [-10.5, 2.58, 41.02], [-3.3, 6.67, 40.41], [-6.93, 0.52, 40.27], [-0.03, 8.67, 39.75], [-9.78, 0.58, 39.17], [-2.87, 8.73, 38.64], [-6.52, 2.59, 38.48], [-12.23, 0.57, 37.91], [-8.85, 2.58, 37.27], [-5.68, 0.57, 35.96], [-2.31, 6.69, 35.41], [-7.98, 0.55, 34.68], [-11.62, 2.67, 34.7], [-4.72, 6.63, 34.04], [-1.63, 8.65, 33.66], [-7.53, 2.6, 32.95], [-11.1, 0.49, 33.15], [-3.98, 8.69, 32.28], [-0.44, 6.53, 31.84], [-4.67, 4.62, 52.92], [-1.29, 2.61, 52.38], [-6.93, 8.68, 51.62], [-10.55, -1.46, 51.69], [-3.68, 2.59, 51.09], [-0.54, 4.63, 50.52], [-6.52, -1.47, 49.89], [-10.16, -3.49, 49.92], [-2.92, 4.62, 49.21], [-12.46, -3.48, 48.64], [-9.25, -1.46, 47.32], [-5.86, 8.67, 46.69], [-11.58, -1.45, 46.08], [-2.29, 2.55, 45.94], [-8.3, -3.51, 45.42], [-5.14, 2.61, 44.84], [-11.15, -3.44, 44.31], [-1.88, 4.62, 44.15], [-7.59, -1.46, 43.57], [-4.21, 4.61, 42.93], [-0.98, 2.6, 41.66], [-10.5, -1.48, 41.02], [-3.3, 2.61, 40.41], [-6.93, 8.64, 40.27], [-0.03, 4.61, 39.75], [-9.78, -3.48, 39.17], [-2.87, 4.67, 38.64], [-6.52, -1.47, 38.48], [-12.23, -3.49, 37.91], [-8.85, -1.48, 37.27], [-5.7, 8.63, 35.98], [-2.29, 2.48, 35.37], [-7.98, -3.51, 34.68], [-11.7, -1.49, 34.9], [-4.72, 2.56, 34.1], [-1.51, 4.54, 33.54], [-7.47, -1.48, 32.9], [-11.09, -3.44, 33.11], [-3.9, 4.62, 32.18], [-0.44, 2.67, 31.72]], "largest_force_eV_per_A": 0.059}, "notes_on_the_results": {"warnings": ["r²SCAN all but closes InAs's gap, so its edges are less sure."]}, "run_times": ["structure search with the learned potential PET-MAD and D3 (252 atoms): 712 s on 16 vCPUs (AMD EPYC).", "r²SCAN+rVV10 potentials and edges of a bulk crystal in our DFT code, 2 runs (2 to 10 atoms): 4 to 6 s each on 16 vCPUs (AMD EPYC).", "HSE06 band edges of a bulk crystal in our DFT code, 2 runs (2 to 10 atoms): 6 to 19 s each on 16 vCPUs (AMD EPYC).", "r²SCAN+rVV10 relaxation of a slab in our DFT code, 3 runs (120 to 252 atoms): 355 to 1,476 s each on 16 vCPUs (Intel Xeon).", "r²SCAN+rVV10 single point of a slab in our DFT code, 3 runs (120 to 252 atoms): 94 to 396 s each on 16 vCPUs (AMD EPYC, Intel Xeon)."]}